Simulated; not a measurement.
{"material": "I-42d SiO₂(110) on Pnma PbCl₂(001)", "family": "junctions of semiconductors and insulators", "design": {"substrate": "PbCl2", "film": "SiO2 I-42d", "fit": 1}, "method": "One abrupt interface between two stoichiometric slabs in vacuum, at 0 K, with the film strained to the substrate. Indices are on the axes of each space group's standard setting. Each crystal was relaxed beforehand in r²SCAN+rVV10 in VASP. The learned potential PET-MAD ranked its faces and endings, and with D3 chose the arrangement, and but for magnetic metals and some other magnets set the film's thinning and inner displacements and each slab's far face, which DFT holds as they are. r²SCAN+rVV10 in our DFT code (PAW, 480 eV, dipole correction) relaxed up to 6 Å on each side of the interface, and the same atoms of each slab alone, for up to three pairs of endings. The values are those of the pair with the highest work of separation less the cost of its two cuts, which is the potential's less what the bare slabs gain in DFT. That pair's bare film is then compared, by its shape, with a table, made once beforehand, of the substrates that this library's calculations relaxed for the same cut of its face. Here the most like of them lies clearly above the lowest in a cell that tiles this one, of those with no more paired anions. So the film is also started from that lowest slab, strained to fit, and relaxed and run in the same way as the search's. It ends 0.48 J/m² lower, so the work of separation, the film's bare levels and the dipole are that film's. The field that carries the film's band edges to the interface in the joined cell is still fitted with the search's own film. Band edges are those of the unstrained bulk crystals in HSE06, plus any spin–orbit shift, lined up by the atoms' potentials in each slab's middle, and followed to the interface along any field there. The spin–orbit shifts of PbCl₂ are HSE06's own, on that build. They're how far the whole zone's edges move, against the mean potential, when the coupling is turned on.", "check_against_measurements": {"summary": "The valence offsets were compared with published measurements on 103 pairs, whatever face was measured, and the conduction offsets on 40, many of them derived from measured gaps. They were 0.91 and 0.93 eV off (root mean square). Half of the valence offsets were within 0.38 eV, but 19 missed by over 1 eV, and the worst by 3.9 eV. Sorted afterwards, those with a face that is said to be made neutral by a partly filled plane, or with a warning of a field, did no better than predicting no change, and those with a gap of over 6 eV were about 1.2 eV off. The work and the dipole are unchecked. About a fifth of the library was added after this comparison: most of its magnets, ordered alloys and semimetals, every crystal of over 24 atoms, and those with Pr, Nd or a noble gas.", "properties": {"valence offset": {"bar": "missed, with a mean error in a change of 0.92 eV, against a bar of 0.35 and 1.76 for predicting no change", "least_change_taken_as_resolved": "0.95 eV"}, "conduction offset": {"bar": "missed, with a mean error in a change of 0.70 eV, against a bar of 0.35 and 1.42 for predicting no change", "least_change_taken_as_resolved": "0.95 eV"}}}, "known_limit": "Our DFT code often warns that a k-mesh, which is shifted off Γ, lacks the crystal's symmetry. For 107 bulk crystals with that warning, the HSE06 gaps were within 0.1 eV of VASP's. Its effect on the slabs is untested.", "warnings": ["Nothing tests how far the two crystals would react in time, or whether this interface could be grown. Other faces, endings or oxygen contents can give very different values."], "caution": "Some of these results are doubtful; see the notes after them.", "substrate": {"formula": "PbCl2", "space_group": "Pnma", "lattice_lengths_A": [7.567, 4.524, 9.055], "face": "(001)", "cells_in_the_ending": 1, "outer_planes_before_relaxing": "Cl, PbCl at 0.7 Å, PbCl at 2.2 Å, Cl at 2.9 Å", "on_the_relaxed_bare_face": "each element's outermost atom lies at a depth of 0.0 Å for Cl and 0.8 Å for Pb", "hse06_gap_eV": 4.14, "r2scan_rvv10_gap_without_spin_orbit_coupling_eV": 4.26, "spin_orbit_coupling_included": true, "bare_ionisation_energy_eV": 7.28, "bare_electron_affinity_eV": 3.14}, "film": {"formula": "SiO2", "space_group": "I-42d", "lattice_lengths_A": [4.886, 4.886, 7.298], "face": "(110)", "cells_in_the_ending": 1, "outer_planes_before_relaxing": "O, Si at 0.5 Å, O at 1.0 Å, O at 1.7 Å", "on_the_relaxed_bare_face": "each element's outermost atom lies at a depth of 0.0 Å for O and 1.2 Å for Si", "note": "The lattice lengths are the unstrained crystal's, and the bare levels the strained film's.", "hse06_gap_eV": 7.83, "r2scan_rvv10_gap_without_spin_orbit_coupling_eV": 6.53, "spin_orbit_coupling_included": false, "bare_ionisation_energy_eV": 9.66, "bare_electron_affinity_eV": 1.83}, "fit": "4 cells of SiO₂(110) on 3 of PbCl₂(001), with [001] along [100], in 102.7 Å² and 204 atoms; the film is strained by +3.7% and −1.8% in the plane and −1.8% along its normal", "values": {"valence_offset_eV": null, "conduction_offset_eV": null, "work_of_separation_J_per_m2": 0.32, "shortest_distance_across_A": 2.05, "interface_dipole_eV": null, "alignment": null}, "standard_errors": {}, "definitions": {"valence_offset_eV": "The film's valence edge less the substrate's.", "conduction_offset_eV": "The film's conduction edge less the substrate's.", "work_of_separation_J_per_m2": "The energy to part the interface into two relaxed slabs, with the film still strained.", "shortest_distance_across_A": "The shortest distance between an atom of the substrate and one of the film.", "interface_dipole_eV": "How far joining raises the film's levels against the substrate's, from where a common vacuum level puts them."}, "search": ["the learned potential PET-MAD, with D3's dispersion, relaxed 32 placings, and has a work of separation of 0.81 J/m² for this one, against its own bare slabs", "PbCl₂ ends, before relaxing and in one cell of its face, in Cl, PbCl at 0.7 Å, PbCl at 2.2 Å, Cl at 2.9 Å", "SiO₂ ends, before relaxing and in one cell of its face, in O, Si at 0.5 Å, O at 1.0 Å, O at 1.7 Å"], "other_endings": [], "bonding": "shortest distance across 2.05 Å (Si–Cl, the film's atom first); contacts within 1.17 times their covalent radii and 0.7 Å of both atoms' shortest: Si–Cl 1.9 per nm² at 2.05–2.07 Å, O–Pb 1.9 per nm² at 2.18–2.34 Å", "structure": {"cell_A": [[0.0, 7.567, 0.0], [-13.572, 0.0, 0.0], [0.0, 0.0, 50.4]], "symbols": "Cl Pb Cl Cl Pb Cl Cl Pb Cl Cl Pb Cl Cl Pb Cl Cl Pb Cl Cl Pb Cl Cl Pb Cl Cl Pb Cl Cl Pb Cl Cl Pb Cl Cl Pb Cl Cl Pb Cl Cl Pb Cl Cl Pb Cl Cl Pb Cl Cl Pb Cl Cl Pb Cl Cl Pb Cl Cl Pb Cl Cl Pb Cl Cl Pb Cl Cl Pb Cl Cl Pb Cl O Si O O Si O O Si O O Si O O Si O O Si O O Si O O Si O O Si O O Si O O Si O O Si O O Si O O Si O O Si O O Si O O Si O O Si O O Si O O Si O O Si O O Si O O Si O O Si O O Si O O Si O O Si O O Si O O Si O O Si O O Si O O Si O O Si O O Si O O Si O O Si O O Si O O Si O O Si O O Si O O Si O O Si O O Si O O Si O", "substrate_atoms": 72, "positions_from_the_learned_potential_A": [[-5.66, 7.47, 6.74], [-7.92, 5.75, 7.5], [-7.92, 2.6, 7.39], [-5.66, 4.73, 8.93], [-5.65, 1.76, 8.93], [-7.92, 7.31, 9.72], [-7.92, 3.64, 11.33], [-5.66, 5.58, 11.91], [-5.66, 1.08, 12.11], [-7.92, 6.49, 13.46], [-7.92, 1.98, 13.66], [-5.66, 3.95, 14.25], [-5.66, 0.16, 15.84], [-7.92, 5.77, 16.44], [-7.92, 2.71, 16.63], [-5.66, 4.86, 17.99], [-5.66, 1.8, 18.19], [-8.0, 7.38, 18.73], [-7.93, 3.52, 20.31], [-5.65, 5.06, 21.16], [-5.87, 0.65, 21.2], [-7.83, 5.98, 22.86], [-7.11, 1.01, 23.65], [-5.48, 3.43, 23.4], [-1.13, 7.47, 6.74], [-3.4, 5.75, 7.5], [-3.39, 2.6, 7.39], [-1.13, 4.73, 8.93], [-1.13, 1.76, 8.93], [-3.39, 7.31, 9.72], [-3.39, 3.64, 11.33], [-1.13, 5.58, 11.91], [-1.13, 1.08, 12.11], [-3.39, 6.49, 13.46], [-3.39, 1.98, 13.66], [-1.13, 3.95, 14.25], [-1.13, 0.16, 15.84], [-3.39, 5.77, 16.44], [-3.39, 2.71, 16.63], [-1.13, 4.86, 17.99], [-1.13, 1.8, 18.19], [-3.36, 7.42, 18.74], [-3.53, 3.21, 20.22], [-0.85, 5.74, 20.85], [-0.95, 0.93, 21.1], [-3.15, 6.07, 22.46], [-3.57, 1.36, 22.54], [-1.71, 3.4, 23.94], [-10.18, 7.47, 6.74], [-12.44, 5.75, 7.5], [-12.44, 2.6, 7.39], [-10.18, 4.73, 8.93], [-10.18, 1.76, 8.93], [-12.44, 7.31, 9.72], [-12.44, 3.64, 11.33], [-10.18, 5.58, 11.91], [-10.18, 1.08, 12.11], [-12.44, 6.49, 13.46], [-12.44, 1.98, 13.66], [-10.18, 3.95, 14.25], [-10.18, 0.16, 15.84], [-12.44, 5.77, 16.44], [-12.44, 2.71, 16.63], [-10.18, 4.86, 17.99], [-10.18, 1.8, 18.19], [-12.39, 7.36, 18.79], [-12.16, 3.6, 20.41], [-9.97, 5.52, 20.83], [-9.95, 0.89, 21.32], [-12.39, 6.14, 22.73], [-12.0, 1.38, 22.97], [-9.37, 3.42, 24.34], [-0.1, 6.56, 43.66], [-1.2, 7.06, 42.76], [-2.6, 6.34, 42.43], [-1.12, 0.8, 41.82], [-13.43, 1.66, 41.26], [-2.12, 4.43, 40.71], [-3.75, 6.38, 40.05], [-11.78, 7.27, 39.51], [-12.98, 6.29, 39.04], [-1.11, 4.41, 38.28], [-13.46, 5.36, 37.81], [-2.06, 0.63, 37.33], [-0.37, 6.3, 36.59], [-1.59, 7.25, 36.11], [-2.81, 6.3, 35.64], [-1.11, 0.63, 34.89], [-13.46, 1.58, 34.42], [-2.06, 4.42, 33.94], [-3.76, 6.3, 33.2], [-11.77, 7.25, 32.72], [-12.99, 6.3, 32.24], [-1.11, 4.41, 31.5], [-13.46, 5.36, 31.02], [-2.14, 0.58, 30.45], [-0.34, 6.31, 29.81], [-1.57, 7.2, 29.27], [-2.64, 6.15, 28.65], [-1.05, 0.59, 28.09], [-13.49, 1.59, 27.56], [-2.54, 4.28, 26.63], [-3.79, 6.58, 26.36], [-10.87, 0.53, 26.18], [-10.82, 0.62, 24.61], [-3.49, 2.78, 43.66], [-4.59, 3.27, 42.76], [-5.99, 2.56, 42.43], [-4.51, 4.58, 41.82], [-3.25, 5.44, 41.26], [-5.51, 0.65, 40.71], [-7.15, 2.59, 40.05], [-1.6, 3.48, 39.51], [-2.8, 2.51, 39.04], [-4.5, 0.63, 38.28], [-3.28, 1.58, 37.81], [-5.45, 4.42, 37.33], [-3.76, 2.52, 36.59], [-4.98, 3.47, 36.11], [-6.2, 2.52, 35.64], [-4.5, 4.41, 34.89], [-3.28, 5.36, 34.42], [-5.45, 0.63, 33.94], [-7.15, 2.52, 33.2], [-1.59, 3.47, 32.72], [-2.81, 2.52, 32.24], [-4.5, 0.63, 31.5], [-3.28, 1.58, 31.02], [-5.44, 4.42, 30.57], [-3.8, 2.53, 29.79], [-4.99, 3.53, 29.31], [-6.27, 2.67, 28.79], [-4.59, 4.54, 28.09], [-3.4, 5.42, 27.43], [-5.38, 0.94, 27.06], [-7.45, 2.42, 26.38], [-2.1, 2.91, 25.92], [-3.12, 1.65, 25.94], [-6.88, 6.56, 43.66], [-7.99, 7.06, 42.76], [-9.38, 6.34, 42.43], [-7.9, 0.8, 41.82], [-6.64, 1.66, 41.26], [-8.9, 4.43, 40.71], [-10.54, 6.38, 40.05], [-4.99, 7.27, 39.51], [-6.19, 6.29, 39.04], [-7.89, 4.41, 38.28], [-6.67, 5.36, 37.81], [-8.85, 0.63, 37.33], [-7.15, 6.3, 36.59], [-8.37, 7.25, 36.11], [-9.59, 6.3, 35.64], [-7.89, 0.63, 34.89], [-6.67, 1.58, 34.42], [-8.85, 4.42, 33.94], [-10.55, 6.3, 33.2], [-4.98, 7.25, 32.72], [-6.2, 6.3, 32.24], [-7.89, 4.41, 31.5], [-6.67, 5.36, 31.02], [-8.82, 0.67, 30.53], [-7.08, 6.32, 29.81], [-8.31, 7.25, 29.36], [-9.5, 6.24, 28.96], [-7.76, 0.56, 28.13], [-6.69, 1.65, 27.62], [-9.05, 4.35, 27.11], [-10.39, 6.6, 26.61], [-4.32, 0.49, 25.91], [-4.98, 0.48, 24.45], [-10.28, 2.78, 43.66], [-11.38, 3.27, 42.76], [-12.78, 2.56, 42.43], [-11.3, 4.58, 41.82], [-10.04, 5.44, 41.26], [-12.3, 0.65, 40.71], [-0.36, 2.59, 40.05], [-8.38, 3.48, 39.51], [-9.58, 2.51, 39.04], [-11.29, 0.63, 38.28], [-10.07, 1.58, 37.81], [-12.24, 4.42, 37.33], [-10.55, 2.52, 36.59], [-11.77, 3.47, 36.11], [-12.99, 2.52, 35.64], [-11.29, 4.41, 34.89], [-10.07, 5.36, 34.42], [-12.24, 0.63, 33.94], [-0.37, 2.52, 33.2], [-8.37, 3.47, 32.72], [-9.59, 2.52, 32.24], [-11.29, 0.63, 31.5], [-10.07, 1.58, 31.02], [-12.26, 4.37, 30.57], [-10.56, 2.53, 29.8], [-11.77, 3.49, 29.31], [-12.96, 2.55, 28.74], [-11.36, 4.55, 28.14], [-10.1, 5.45, 27.69], [-12.32, 0.74, 26.87], [-0.64, 2.5, 26.43], [-8.98, 2.95, 26.31], [-9.97, 1.78, 26.8]], "relaxed_positions_A": [[-5.66, 7.47, 6.74], [-7.92, 5.75, 7.5], [-7.92, 2.6, 7.39], [-5.66, 4.73, 8.93], [-5.65, 1.76, 8.93], [-7.92, 7.31, 9.72], [-7.92, 3.64, 11.33], [-5.66, 5.58, 11.91], [-5.66, 1.08, 12.11], [-7.92, 6.49, 13.46], [-7.92, 1.98, 13.66], [-5.66, 3.95, 14.25], [-5.66, 0.16, 15.84], [-7.92, 5.77, 16.44], [-7.92, 2.71, 16.63], [-5.66, 4.86, 17.99], [-5.66, 1.8, 18.19], [-8.02, 7.37, 18.75], [-7.93, 3.54, 20.34], [-5.61, 5.06, 21.14], [-5.88, 0.67, 21.17], [-7.82, 5.99, 22.86], [-7.12, 1.04, 23.6], [-5.47, 3.44, 23.4], [-1.13, 7.47, 6.74], [-3.4, 5.75, 7.5], [-3.39, 2.6, 7.39], [-1.13, 4.73, 8.93], [-1.13, 1.76, 8.93], [-3.39, 7.31, 9.72], [-3.39, 3.64, 11.33], [-1.13, 5.58, 11.91], [-1.13, 1.08, 12.11], [-3.39, 6.49, 13.46], [-3.39, 1.98, 13.66], [-1.13, 3.95, 14.25], [-1.13, 0.16, 15.84], [-3.39, 5.77, 16.44], [-3.39, 2.71, 16.63], [-1.13, 4.86, 17.99], [-1.13, 1.8, 18.19], [-3.35, 7.42, 18.75], [-3.53, 3.21, 20.22], [-0.79, 5.78, 20.81], [-0.95, 0.98, 21.12], [-3.13, 6.08, 22.44], [-3.57, 1.35, 22.5], [-1.72, 3.39, 23.92], [-10.18, 7.47, 6.74], [-12.44, 5.75, 7.5], [-12.44, 2.6, 7.39], [-10.18, 4.73, 8.93], [-10.18, 1.76, 8.93], [-12.44, 7.31, 9.72], [-12.44, 3.64, 11.33], [-10.18, 5.58, 11.91], [-10.18, 1.08, 12.11], [-12.44, 6.49, 13.46], [-12.44, 1.98, 13.66], [-10.18, 3.95, 14.25], [-10.18, 0.16, 15.84], [-12.44, 5.77, 16.44], [-12.44, 2.71, 16.63], [-10.18, 4.86, 17.99], [-10.18, 1.8, 18.19], [-12.39, 7.35, 18.82], [-12.14, 3.63, 20.44], [-9.93, 5.55, 20.78], [-9.91, 0.93, 21.33], [-12.39, 6.2, 22.72], [-11.99, 1.4, 22.91], [-9.38, 3.45, 24.32], [-0.11, 6.55, 43.62], [-1.21, 7.04, 42.72], [-2.61, 6.33, 42.39], [-1.13, 0.79, 41.78], [-13.44, 1.64, 41.22], [-2.13, 4.42, 40.67], [-3.76, 6.37, 40.01], [-11.79, 7.26, 39.48], [-12.99, 6.28, 39.0], [-1.12, 4.4, 38.25], [-13.47, 5.35, 37.77], [-2.07, 0.62, 37.29], [-0.38, 6.29, 36.55], [-1.6, 7.24, 36.07], [-2.82, 6.29, 35.6], [-1.12, 0.61, 34.85], [-13.47, 1.56, 34.38], [-2.07, 4.4, 33.9], [-3.77, 6.29, 33.16], [-11.78, 7.24, 32.68], [-13.0, 6.29, 32.21], [-1.12, 4.4, 31.46], [-13.47, 5.35, 30.99], [-2.14, 0.57, 30.42], [-0.35, 6.3, 29.77], [-1.58, 7.18, 29.23], [-2.66, 6.14, 28.63], [-1.05, 0.57, 28.06], [-13.5, 1.6, 27.53], [-2.57, 4.28, 26.6], [-3.82, 6.59, 26.36], [-10.87, 0.55, 26.14], [-10.79, 0.64, 24.57], [-3.5, 2.77, 43.62], [-4.61, 3.26, 42.72], [-6.0, 2.54, 42.39], [-4.52, 4.57, 41.78], [-3.26, 5.43, 41.22], [-5.52, 0.63, 40.67], [-7.16, 2.58, 40.01], [-1.61, 3.47, 39.48], [-2.81, 2.5, 39.0], [-4.51, 0.61, 38.25], [-3.29, 1.56, 37.77], [-5.46, 4.4, 37.29], [-3.77, 2.51, 36.55], [-4.99, 3.46, 36.07], [-6.21, 2.51, 35.6], [-4.51, 4.4, 34.85], [-3.29, 5.35, 34.38], [-5.46, 0.62, 33.9], [-7.16, 2.51, 33.16], [-1.6, 3.46, 32.68], [-2.82, 2.51, 32.21], [-4.51, 0.61, 31.46], [-3.29, 1.56, 30.99], [-5.44, 4.41, 30.56], [-3.81, 2.52, 29.76], [-5.01, 3.52, 29.28], [-6.3, 2.66, 28.79], [-4.61, 4.54, 28.08], [-3.43, 5.42, 27.4], [-5.38, 0.96, 27.05], [-7.46, 2.43, 26.37], [-2.12, 2.92, 25.88], [-3.13, 1.65, 25.92], [-6.89, 6.55, 43.62], [-8.0, 7.04, 42.72], [-9.39, 6.33, 42.39], [-7.91, 0.79, 41.78], [-6.65, 1.64, 41.22], [-8.91, 4.42, 40.67], [-10.55, 6.37, 40.01], [-5.0, 7.26, 39.48], [-6.2, 6.28, 39.0], [-7.9, 4.4, 38.25], [-6.69, 5.35, 37.77], [-8.86, 0.62, 37.29], [-7.16, 6.29, 36.55], [-8.38, 7.24, 36.07], [-9.6, 6.29, 35.6], [-7.9, 0.61, 34.85], [-6.69, 1.56, 34.38], [-8.86, 4.4, 33.9], [-10.56, 6.29, 33.16], [-4.99, 7.24, 32.68], [-6.21, 6.29, 32.21], [-7.9, 4.4, 31.46], [-6.69, 5.35, 30.99], [-8.83, 0.66, 30.51], [-7.09, 6.31, 29.78], [-8.32, 7.24, 29.34], [-9.52, 6.23, 28.96], [-7.77, 0.55, 28.11], [-6.71, 1.65, 27.6], [-9.06, 4.37, 27.09], [-10.42, 6.62, 26.61], [-4.34, 0.51, 25.89], [-5.01, 0.48, 24.44], [-10.29, 2.77, 43.62], [-11.39, 3.26, 42.72], [-12.79, 2.54, 42.39], [-11.31, 4.57, 41.78], [-10.05, 5.43, 41.22], [-12.31, 0.63, 40.67], [-0.37, 2.58, 40.01], [-8.39, 3.47, 39.48], [-9.59, 2.5, 39.0], [-11.3, 0.61, 38.25], [-10.08, 1.56, 37.77], [-12.25, 4.4, 37.29], [-10.56, 2.51, 36.55], [-11.78, 3.46, 36.07], [-13.0, 2.51, 35.6], [-11.3, 4.4, 34.85], [-10.08, 5.35, 34.38], [-12.25, 0.62, 33.9], [-0.38, 2.51, 33.16], [-8.38, 3.46, 32.68], [-9.6, 2.51, 32.21], [-11.3, 0.61, 31.46], [-10.08, 1.56, 30.99], [-12.27, 4.37, 30.54], [-10.57, 2.52, 29.77], [-11.78, 3.48, 29.28], [-12.97, 2.54, 28.73], [-11.37, 4.55, 28.12], [-10.11, 5.46, 27.67], [-12.34, 0.77, 26.81], [-0.67, 2.52, 26.43], [-8.99, 2.97, 26.28], [-9.98, 1.81, 26.78]], "largest_force_eV_per_A": 0.036}, "notes_on_the_results": {"warnings": ["The joined cell has rearranged, moving an atom of Pb in PbCl₂ by 1.5 Å and an atom of O in SiO₂ by 3.0 Å, and another search could end elsewhere.", "The crystals have begun to react or mix, and the values include that. These atoms have lost at least half of their shortest bonds to their own crystal, and are bonded to the other: 1 Cl of PbCl₂ (from Pb to Si).", "Alone, the slab of SiO₂ has rearranged, moving an atom of O by 2.7 Å. Its bare levels are that slab's, and the work is measured against it.", "The joined cell is the search's own, and wasn't started again from the lower bare film, so it may not be the lowest. A lower one would have a higher work, and could have another line-up and dipole.", "The comparison with measurements had each search's own bare slabs and joined cell, so it doesn't test a work that is found this way.", "The comparison with measurements had no search of the whole zone, and took every spin–orbit shift from r²SCAN, so it doesn't test how the edges of PbCl₂ are found here."], "why_null": "Values of valence_offset_eV, conduction_offset_eV, interface_dipole_eV and alignment that aren't known to be sound are left out."}, "run_times": ["structure search with the learned potential PET-MAD and D3 (204 atoms): 685 s on 16 vCPUs (AMD EPYC).", "r²SCAN+rVV10 potentials and edges of a bulk crystal in our DFT code, 2 runs (6 to 12 atoms): 6 s each on 16 vCPUs (AMD EPYC).", "HSE06 band edges of a bulk crystal in our DFT code, 2 runs (6 to 12 atoms): 8 to 9 s each on 16 vCPUs (AMD EPYC).", "r²SCAN+rVV10 relaxation of a slab in our DFT code, 3 runs (72 to 204 atoms): 57 to 582 s each on 16 vCPUs (Intel Xeon).", "r²SCAN+rVV10 single point of a slab in our DFT code, 3 runs (72 to 204 atoms): 34 to 756 s each on 16 vCPUs (Intel Xeon).", "r²SCAN+rVV10 relaxation of the film that starts from the table's slab in our DFT code (132 atoms): 108 s on 16 vCPUs (Intel Xeon).", "r²SCAN+rVV10 single point of the film that starts from the table's slab in our DFT code (132 atoms): 85 s on 16 vCPUs (Intel Xeon).", "HSE06 band edges of PbCl₂, at listed points and over the zone, in our DFT code (12 atoms): 16 s on 16 vCPUs (AMD EPYC).", "HSE06 band edges of PbCl₂ over the zone, without and with spin–orbit coupling, each started from r²SCAN, in our DFT code (12 atoms): 79 s on 16 vCPUs (Intel Xeon).", "HSE06 band edges of SiO₂, at listed points and over the zone, in our DFT code (6 atoms): 9 s on 16 vCPUs (AMD EPYC)."]}